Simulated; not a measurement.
{"formula": "Zr2VRh5", "space_group": "Pbam", "property": "magnetic ground state among collinear orders", "method": {"name": "r²SCAN", "program": "dft", "known_error": "On metals of V to Ni other than oxides and halides in our tests, it told rightly whether a magnet has a net moment or is an antiferromagnet in 82 of 96, made strong magnets' net moments 14% too large on average, and gave moments to 13 of 22 that have no magnetic order. Its competing phases and elements may have used any of our builds. Put on one zero, their energies agreed within 0.13 meV per atom in nine of ten, but about one magnetic run in fifty ended in another state."}, "notes": ["The moments are spins alone, and a site's is that within a sphere whose radius is about 0.4 of its atom's shortest bond.", "A label such as Rh1 counts that element's sites, in the structure's order.", "The polarisation is averaged over about 0.1 eV.", "Moments that are too large can reverse the polarisation's sign, as they do in iron.", "In our tests r²SCAN made most magnetic metals' net moments too large, a few by over half. A weak moment can be several times too large, and even a large one may not be real."], "caution": "Some of these results are doubtful; see the notes after them.", "structure": {"cell": {"a": 5.532, "b": 10.795, "c": 4.133}, "sites": [["Zr", "4g", 0.1657, 0.3558, 0], ["V", "2b", 0, 0, 0.5], ["Rh", "2d", 0, 0.5, 0.5], ["Rh", "4g", 0.1778, 0.1011, 0], ["Rh", "4h", 0.0818, 0.7625, 0.5]], "relaxed_in": "r²SCAN", "starting_structure": "a guess, made by putting other elements into another crystal's structure, and relaxing or resizing it with learned potentials"}, "values": {"magnetic_order": "ferromagnetic", "kind_of_order_is_decided_in_this_method": false, "net_moment_μB_per_formula_unit": 0.45, "magnetisation_T": 0.042, "site_moments_μB": {"V": 0.49, "Rh1": -0.03}, "spin_polarisation_at_fermi_level_percent": 29, "list_of_orders": [{"order": "parallel spins", "energy_meV_per_magnetic_atom": 0}, {"order": "spins opposed in all of the V–V pairs at 4.13 Å and none at 6.06 Å", "energy_meV_per_magnetic_atom": 4.4}, {"order": "spins opposed in none of the V–V pairs at 4.13 Å and half at 6.06 Å", "energy_meV_per_magnetic_atom": 6.1}, {"order": "spins opposed in none of the V–V pairs at 4.13 Å and all at 6.06 Å", "energy_meV_per_magnetic_atom": 7.5}]}, "ground_state": {"method": "r²SCAN", "program": "dft", "energy_above_hull_meV_per_atom": 0}, "notes_on_the_results": {"notes": ["By their coarse meshes of k-points, the list's energies can be several meV off.", "The magnetic order is undecided, since the lowest states are too close to rank with confidence. One of them has opposed spins and no net moment, and the values are for another. DFT often gives a metal weak moments that the real one lacks, so this one's may not be real.", "This is the lowest state found from nine collinear starts. The list's distances and energies, per V, are from rougher runs with fewer k-points, on the structure relaxed from parallel spins. With the full k-points, and relaxed only where that promised a gain, the best other state lies 3.4 meV per V higher. The list leaves out further states, from +8.5 up."]}}